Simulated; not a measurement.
{"material": "I-42d ZnSiAs₂(101) on Ima2 Sr₂In₂O₅(100)", "family": "junctions of semiconductors and insulators", "design": {"substrate": "Sr2In2O5", "film": "ZnSiAs2", "fit": 1}, "method": "One abrupt interface between two stoichiometric slabs in vacuum, at 0 K, with the film strained to the substrate. Indices are on the axes of each space group's standard setting. Each crystal was relaxed beforehand in r²SCAN+rVV10 in VASP. The learned potential PET-MAD ranked its faces and endings, and with D3 chose the arrangement, and but for magnetic metals and some other magnets set the film's thinning and inner displacements and each slab's far face, which DFT holds as they are. r²SCAN+rVV10 in our DFT code (PAW, 480 eV, dipole correction) relaxed up to 6 Å on each side of the interface, and the same atoms of each slab alone, for up to three pairs of endings. The values are those of the pair with the highest work of separation less the cost of its two cuts, which is the potential's less what the bare slabs gain in DFT. That pair's bare substrate is then looked up in a table, made once beforehand, of the slabs that this library's calculations relaxed for the same cut of that face. The lowest in the same cell and on the same k-mesh is taken, unless one on another mesh, or in a smaller cell that tiles this one, is clearly lower. Any with more paired anions is passed over. The table's slab is run as it stands, in this cell and on this k-mesh, and here it's 0.40 J/m² lower than the search's own. So the work of separation, the substrate's bare levels and the dipole are that slab's. The bare film is the search's own, and may not be its lowest. The field that carries the joined cell's band edges to the interface is still fitted with the search's own slab. Band edges are those of the unstrained bulk crystals in HSE06, plus any spin–orbit shift, lined up by the atoms' potentials in each slab's middle, and followed to the interface along any field there. The spin–orbit shifts of Sr₂In₂O₅ and ZnSiAs₂ are from r²SCAN in VASP. For Sr₂In₂O₅, VASP's first run ended with a residual of over 0.02 in its density, so the shifts are a second's, which left the kinetic energy's density unmixed.", "check_against_measurements": {"summary": "The valence offsets were compared with published measurements on 103 pairs, whatever face was measured, and the conduction offsets on 40, many of them derived from measured gaps. They were 0.91 and 0.93 eV off (root mean square). Half of the valence offsets were within 0.38 eV, but 19 missed by over 1 eV, and the worst by 3.9 eV. Sorted afterwards, those with a face that is said to be made neutral by a partly filled plane, or with a warning of a field, did no better than predicting no change, and those with a gap of over 6 eV were about 1.2 eV off. The work and the dipole are unchecked. About a fifth of the library was added after this comparison: most of its magnets, ordered alloys and semimetals, every crystal of over 24 atoms, and those with Pr, Nd or a noble gas.", "properties": {"valence offset": {"bar": "missed, with a mean error in a change of 0.92 eV, against a bar of 0.35 and 1.76 for predicting no change", "least_change_taken_as_resolved": "0.95 eV"}, "conduction offset": {"bar": "missed, with a mean error in a change of 0.70 eV, against a bar of 0.35 and 1.42 for predicting no change", "least_change_taken_as_resolved": "0.95 eV"}}}, "known_limit": "Our DFT code often warns that a k-mesh, which is shifted off Γ, lacks the crystal's symmetry. For 107 bulk crystals with that warning, the HSE06 gaps were within 0.1 eV of VASP's. Its effect on the slabs is untested.", "warnings": ["Nothing tests how far the two crystals would react in time, or whether this interface could be grown. Other faces, endings or oxygen contents can give very different values."], "caution": "Some of these results are doubtful; see the notes after them.", "substrate": {"formula": "Sr2In2O5", "space_group": "Ima2", "lattice_lengths_A": [15.853, 6.059, 5.819], "face": "(100)", "cells_in_the_ending": 1, "outer_planes_before_relaxing": "InO, O₂ at 1.8 Å, Sr₂ at 2.3 Å (the cut goes through a plane of In₂O₂, and leaves it partly filled, with InO)", "on_the_relaxed_bare_face": "each element's outermost atom lies at a depth of 0.0 Å for Sr, 0.4 Å for O and 1.5 Å for In", "hse06_gap_eV": 2.3, "r2scan_rvv10_gap_without_spin_orbit_coupling_eV": 1.4, "spin_orbit_coupling_included": true, "bare_ionisation_energy_eV": 4.29, "bare_electron_affinity_eV": 2.0}, "film": {"formula": "ZnSiAs2", "space_group": "I-42d", "lattice_lengths_A": [5.592, 5.592, 10.902], "face": "(101)", "cells_in_the_ending": 2, "outer_planes_before_relaxing": "Zn, As at 0.6 Å, Zn at 1.2 Å, As₂ at 1.9 Å", "on_the_relaxed_bare_face": "each element's outermost atom lies at a depth of 0.0 Å for As, 0.5 Å for Zn and 2.0 Å for Si", "note": "The lattice lengths are the unstrained crystal's, and the bare levels the strained film's.", "hse06_gap_eV": 1.69, "r2scan_rvv10_gap_without_spin_orbit_coupling_eV": 1.37, "spin_orbit_coupling_included": true, "bare_ionisation_energy_eV": 5.26, "bare_electron_affinity_eV": 3.56}, "fit": "2 cells of ZnSiAs₂(101) on 2 of Sr₂In₂O₅(100), with [010] along [001], in 70.5 Å² and 188 atoms; the film is strained by +4.1% and −1.1% in the plane and −1.1% along its normal", "values": {"valence_offset_eV": 0.46, "conduction_offset_eV": -0.14, "work_of_separation_J_per_m2": 1.35, "shortest_distance_across_A": 1.6, "interface_dipole_eV": 1.42, "alignment": "between types I and II, as the two conduction edges are nearly level"}, "standard_errors": {}, "definitions": {"valence_offset_eV": "The film's valence edge less the substrate's.", "conduction_offset_eV": "The film's conduction edge less the substrate's.", "work_of_separation_J_per_m2": "The energy to part the interface into two relaxed slabs, with the film still strained.", "shortest_distance_across_A": "The shortest distance between an atom of the substrate and one of the film.", "interface_dipole_eV": "How far joining raises the film's levels against the substrate's, from where a common vacuum level puts them."}, "search": ["the learned potential PET-MAD, with D3's dispersion, relaxed 32 placings, and has a work of separation of 1.90 J/m² for this one, against its own bare slabs", "Sr₂In₂O₅ ends, before relaxing and in one cell of its face, in InO, O₂ at 1.8 Å, Sr₂ at 2.3 Å (the cut goes through a plane of In₂O₂, and leaves it partly filled, with InO)", "ZnSiAs₂(101) is made neutral by a partly filled outer plane, and ends, before relaxing and in 2 cells of its face, in Zn, As at 0.6 Å, Zn at 1.2 Å, As₂ at 1.9 Å"], "other_endings": [], "bonding": "shortest distance across 1.60 Å (Si–O, the film's atom first); contacts within 1.17 times their covalent radii and 0.7 Å of both atoms' shortest: Si–O 1.4 per nm² at 1.60 Å, Zn–O 4.3 per nm² at 1.84–2.02 Å, As–In 5.7 per nm² at 2.56–2.93 Å", "structure": {"cell_A": [[5.819, 0.0, 0.0], [0.0, 12.118, 0.0], [0.0, 0.0, 64.0]], "symbols": "In O O O Sr Sr O O In In O O Sr Sr O O In In O O O O Sr Sr O O In In O O Sr Sr O O In In O O O O Sr Sr O O In In O O Sr Sr O O In O In O O O Sr Sr O O In In O O Sr Sr O O In In O O O O Sr Sr O O In In O O Sr Sr O O In In O O O O Sr Sr O O In In O O Sr Sr O O In O Zn As Zn As As Si Si As As Si Si As As Zn Zn As As Zn Zn As As Si Si As As Si Si As As Zn Zn As As Zn Zn As As Si Si As As Si Si As As Zn Zn As As Zn Zn As As Si Si As As Si Si As As Zn Zn As As Zn Zn As As Si Si As As Si Si As As Zn As Zn", "substrate_atoms": 108, "positions_from_the_learned_potential_A": [[2.84, 5.62, 7.69], [2.9, 3.75, 7.36], [2.64, 0.56, 9.38], [5.49, 2.57, 9.57], [0.0, 0.28, 10.05], [3.04, 2.96, 9.75], [1.44, 4.58, 11.38], [4.34, 4.66, 11.39], [2.86, 0.04, 11.72], [5.77, 3.07, 11.58], [1.4, 1.53, 11.93], [4.33, 1.49, 12.01], [0.03, 5.91, 13.35], [2.94, 3.17, 13.35], [2.61, 5.58, 13.84], [5.52, 3.51, 13.84], [0.19, 2.65, 15.61], [3.1, 0.38, 15.61], [2.28, 2.32, 15.61], [5.19, 0.71, 15.61], [5.52, 3.51, 17.38], [2.61, 5.58, 17.38], [2.94, 3.17, 17.88], [0.03, 5.91, 17.88], [4.34, 1.48, 19.31], [1.43, 1.55, 19.31], [5.77, 3.03, 19.57], [2.86, 0.0, 19.57], [4.34, 4.58, 19.84], [1.43, 4.51, 19.84], [2.94, 2.89, 21.27], [0.03, 0.14, 21.27], [5.52, 2.55, 21.77], [2.61, 0.48, 21.77], [3.1, 5.68, 23.54], [0.19, 3.41, 23.54], [5.19, 5.35, 23.54], [2.28, 3.74, 23.54], [2.61, 0.48, 25.31], [5.52, 2.55, 25.31], [0.01, 0.11, 25.9], [2.93, 2.93, 25.82], [1.38, 4.55, 27.09], [4.33, 4.58, 27.18], [2.88, 12.12, 27.37], [5.79, 3.02, 27.45], [1.49, 1.53, 27.74], [4.39, 1.37, 27.73], [0.03, 5.62, 29.15], [3.04, 2.86, 29.38], [2.63, 5.31, 29.59], [5.62, 3.17, 29.57], [3.21, 0.34, 32.33], [4.91, 1.75, 32.4], [2.84, 11.68, 7.69], [2.9, 9.81, 7.36], [2.64, 6.62, 9.38], [5.49, 8.63, 9.57], [0.0, 6.33, 10.05], [3.04, 9.02, 9.75], [1.44, 10.64, 11.38], [4.34, 10.72, 11.39], [2.86, 6.1, 11.72], [5.77, 9.13, 11.58], [1.4, 7.59, 11.93], [4.33, 7.55, 12.01], [0.03, 11.97, 13.35], [2.94, 9.23, 13.35], [2.61, 11.64, 13.84], [5.52, 9.57, 13.84], [0.19, 8.71, 15.61], [3.1, 6.44, 15.61], [2.28, 8.38, 15.61], [5.19, 6.77, 15.61], [5.52, 9.57, 17.38], [2.61, 11.64, 17.38], [2.94, 9.23, 17.88], [0.03, 11.97, 17.88], [4.34, 7.54, 19.31], [1.43, 7.61, 19.31], [5.77, 9.09, 19.57], [2.86, 6.06, 19.57], [4.34, 10.64, 19.84], [1.43, 10.57, 19.84], [2.94, 8.94, 21.27], [0.03, 6.2, 21.27], [5.52, 8.61, 21.77], [2.61, 6.54, 21.77], [3.1, 11.74, 23.54], [0.19, 9.47, 23.54], [5.19, 11.41, 23.54], [2.28, 9.8, 23.54], [2.61, 6.54, 25.31], [5.52, 8.61, 25.31], [5.81, 6.24, 25.81], [2.9, 8.9, 25.78], [1.43, 10.58, 27.44], [4.21, 10.54, 27.09], [2.83, 6.03, 27.5], [5.71, 9.13, 27.62], [1.36, 7.6, 27.87], [4.25, 7.57, 27.82], [0.12, 0.63, 29.66], [2.86, 9.29, 29.09], [2.63, 0.54, 30.43], [5.28, 9.86, 29.68], [3.08, 6.13, 31.35], [5.04, 6.83, 31.17], [3.13, 0.23, 56.1], [4.89, 1.62, 56.64], [3.48, 3.2, 55.4], [1.44, 11.05, 55.18], [4.65, 5.33, 55.25], [0.12, 0.88, 54.66], [3.36, 6.9, 54.13], [4.43, 8.92, 54.21], [1.51, 2.73, 54.02], [3.01, 10.64, 53.4], [0.17, 4.58, 53.44], [4.5, 0.32, 52.82], [1.52, 6.45, 52.81], [3.06, 2.2, 52.17], [0.07, 8.36, 52.22], [1.67, 10.1, 51.54], [4.61, 4.04, 51.58], [0.14, 11.92, 50.95], [3.05, 5.86, 50.95], [1.6, 1.66, 50.28], [4.51, 7.72, 50.28], [0.14, 3.46, 49.72], [3.05, 9.52, 49.72], [4.42, 11.36, 49.11], [1.51, 5.3, 49.11], [3.06, 1.08, 48.49], [0.15, 7.14, 48.49], [4.5, 2.88, 47.94], [1.6, 8.94, 47.94], [3.05, 4.75, 47.27], [0.14, 10.81, 47.27], [1.69, 0.5, 46.65], [4.6, 6.56, 46.65], [0.14, 2.33, 46.04], [3.05, 8.38, 46.04], [1.6, 4.18, 45.36], [4.51, 10.24, 45.36], [0.14, 5.99, 44.8], [3.05, 12.05, 44.8], [4.42, 1.77, 44.19], [1.51, 7.82, 44.19], [3.06, 3.6, 43.58], [0.15, 9.66, 43.58], [4.5, 5.41, 43.02], [1.6, 11.47, 43.02], [3.05, 7.27, 42.35], [0.14, 1.21, 42.35], [1.69, 3.03, 41.73], [4.6, 9.09, 41.73], [0.14, 4.85, 41.12], [3.05, 10.91, 41.12], [1.6, 6.71, 40.44], [4.51, 0.65, 40.44], [0.14, 8.51, 39.88], [3.05, 2.45, 39.88], [4.42, 4.29, 39.27], [1.51, 10.35, 39.27], [3.06, 6.12, 38.66], [0.15, 0.07, 38.66], [4.5, 7.93, 38.1], [1.6, 1.87, 38.1], [3.09, 9.82, 37.49], [0.1, 3.71, 37.41], [1.67, 5.5, 36.83], [4.61, 11.63, 36.79], [0.15, 7.32, 36.25], [3.07, 1.35, 36.21], [1.57, 9.25, 35.68], [4.52, 3.18, 35.46], [0.19, 11.03, 34.95], [2.95, 4.9, 34.94], [4.33, 6.79, 34.5], [1.52, 0.8, 34.37], [3.05, 8.71, 33.96], [5.8, 2.44, 33.55], [4.61, 10.3, 33.16], [1.55, 4.34, 33.05], [0.22, 6.39, 32.8], [1.85, 8.28, 32.05], [5.43, 8.81, 31.18]], "relaxed_positions_A": [[2.84, 5.62, 7.69], [2.9, 3.75, 7.36], [2.64, 0.56, 9.38], [5.49, 2.57, 9.57], [0.0, 0.28, 10.05], [3.04, 2.96, 9.75], [1.44, 4.58, 11.38], [4.34, 4.66, 11.39], [2.86, 0.04, 11.72], [5.77, 3.07, 11.58], [1.4, 1.53, 11.93], [4.33, 1.49, 12.01], [0.03, 5.91, 13.35], [2.94, 3.17, 13.35], [2.61, 5.58, 13.84], [5.52, 3.51, 13.84], [0.19, 2.65, 15.61], [3.1, 0.38, 15.61], [2.28, 2.32, 15.61], [5.19, 0.71, 15.61], [5.52, 3.51, 17.38], [2.61, 5.58, 17.38], [2.94, 3.17, 17.88], [0.03, 5.91, 17.88], [4.34, 1.48, 19.31], [1.43, 1.55, 19.31], [5.77, 3.03, 19.57], [2.86, 0.0, 19.57], [4.34, 4.58, 19.84], [1.43, 4.51, 19.84], [2.94, 2.89, 21.27], [0.03, 0.14, 21.27], [5.52, 2.55, 21.77], [2.61, 0.48, 21.77], [3.1, 5.68, 23.54], [0.19, 3.41, 23.54], [5.19, 5.35, 23.54], [2.28, 3.74, 23.54], [2.61, 0.48, 25.31], [5.52, 2.55, 25.31], [0.01, 0.11, 25.88], [2.94, 2.92, 25.8], [1.39, 4.54, 27.09], [4.34, 4.58, 27.18], [2.89, 12.11, 27.36], [5.8, 3.02, 27.45], [1.51, 1.53, 27.74], [4.41, 1.36, 27.72], [0.03, 5.63, 29.14], [3.05, 2.88, 29.36], [2.63, 5.31, 29.59], [5.62, 3.17, 29.58], [3.22, 0.35, 32.34], [4.89, 1.78, 32.44], [2.84, 11.68, 7.69], [2.9, 9.81, 7.36], [2.64, 6.62, 9.38], [5.49, 8.63, 9.57], [0.0, 6.33, 10.05], [3.04, 9.02, 9.75], [1.44, 10.64, 11.38], [4.34, 10.72, 11.39], [2.86, 6.1, 11.72], [5.77, 9.13, 11.58], [1.4, 7.59, 11.93], [4.33, 7.55, 12.01], [0.03, 11.97, 13.35], [2.94, 9.23, 13.35], [2.61, 11.64, 13.84], [5.52, 9.57, 13.84], [0.19, 8.71, 15.61], [3.1, 6.44, 15.61], [2.28, 8.38, 15.61], [5.19, 6.77, 15.61], [5.52, 9.57, 17.38], [2.61, 11.64, 17.38], [2.94, 9.23, 17.88], [0.03, 11.97, 17.88], [4.34, 7.54, 19.31], [1.43, 7.61, 19.31], [5.77, 9.09, 19.57], [2.86, 6.06, 19.57], [4.34, 10.64, 19.84], [1.43, 10.57, 19.84], [2.94, 8.94, 21.27], [0.03, 6.2, 21.27], [5.52, 8.61, 21.77], [2.61, 6.54, 21.77], [3.1, 11.74, 23.54], [0.19, 9.47, 23.54], [5.19, 11.41, 23.54], [2.28, 9.8, 23.54], [2.61, 6.54, 25.31], [5.52, 8.61, 25.31], [5.82, 6.23, 25.79], [2.91, 8.9, 25.76], [1.44, 10.58, 27.45], [4.22, 10.54, 27.08], [2.84, 6.03, 27.49], [5.71, 9.13, 27.61], [1.37, 7.6, 27.86], [4.26, 7.57, 27.83], [0.13, 0.61, 29.64], [2.87, 9.29, 29.08], [2.63, 0.57, 30.45], [5.27, 9.86, 29.68], [3.09, 6.15, 31.33], [5.06, 6.82, 31.17], [3.12, 0.22, 56.12], [4.87, 1.61, 56.66], [3.46, 3.18, 55.42], [1.42, 11.04, 55.2], [4.63, 5.31, 55.27], [0.1, 0.87, 54.68], [3.34, 6.89, 54.15], [4.41, 8.9, 54.23], [1.5, 2.72, 54.04], [2.99, 10.63, 53.42], [0.15, 4.57, 53.46], [4.49, 0.31, 52.84], [1.5, 6.43, 52.83], [3.04, 2.19, 52.2], [0.05, 8.35, 52.24], [1.65, 10.09, 51.56], [4.59, 4.02, 51.6], [0.12, 11.91, 50.98], [3.03, 5.85, 50.98], [1.58, 1.65, 50.3], [4.49, 7.71, 50.3], [0.13, 3.45, 49.74], [3.04, 9.51, 49.74], [4.4, 11.35, 49.13], [1.49, 5.29, 49.13], [3.04, 1.06, 48.52], [0.13, 7.12, 48.52], [4.49, 2.87, 47.96], [1.58, 8.93, 47.96], [3.03, 4.73, 47.29], [0.12, 10.79, 47.29], [1.67, 0.49, 46.67], [4.58, 6.55, 46.67], [0.12, 2.31, 46.06], [3.03, 8.37, 46.06], [1.58, 4.17, 45.38], [4.49, 10.23, 45.38], [0.13, 5.97, 44.82], [3.04, 12.03, 44.82], [4.4, 1.75, 44.21], [1.49, 7.81, 44.21], [3.04, 3.59, 43.6], [0.13, 9.65, 43.6], [4.49, 5.39, 43.04], [1.58, 11.45, 43.04], [3.03, 7.26, 42.37], [0.12, 1.2, 42.37], [1.67, 3.02, 41.75], [4.58, 9.07, 41.75], [0.12, 4.84, 41.14], [3.03, 10.9, 41.14], [1.58, 6.7, 40.46], [4.49, 0.64, 40.46], [0.13, 8.5, 39.91], [3.04, 2.44, 39.91], [4.4, 4.28, 39.29], [1.49, 10.34, 39.29], [3.04, 6.11, 38.68], [0.13, 0.05, 38.68], [4.49, 7.92, 38.12], [1.58, 1.86, 38.12], [3.08, 9.83, 37.5], [0.09, 3.71, 37.43], [1.66, 5.5, 36.85], [4.61, 11.64, 36.8], [0.15, 7.33, 36.27], [3.06, 1.36, 36.21], [1.57, 9.26, 35.68], [4.5, 3.2, 35.47], [0.19, 11.03, 34.96], [2.94, 4.92, 34.94], [4.33, 6.8, 34.5], [1.51, 0.8, 34.37], [3.05, 8.72, 33.96], [5.79, 2.45, 33.58], [4.62, 10.31, 33.17], [1.55, 4.34, 33.05], [0.24, 6.41, 32.8], [1.86, 8.28, 32.05], [5.43, 8.8, 31.17]], "largest_force_eV_per_A": 0.073}, "notes_on_the_results": {"warnings": ["Alone, the slab of Sr₂In₂O₅ has states deep in its gap, as a face that isn't fully reconstructed does. Its bare levels, the dipole and the work may therefore be far from a real surface's, and so may the line-up where the crystals hardly bond.", "ZnSiAs₂'s bare levels, and so the dipole, are those of its partly filled plane, and may be far from a real surface's. So may the line-up, where the crystals hardly bond.", "The joined cell has rearranged, moving an atom of O in Sr₂In₂O₅ by 3.2 Å and an atom of Zn in ZnSiAs₂ by 1.2 Å, and another search could end elsewhere.", "Alone, the slab of Sr₂In₂O₅ has rearranged, moving an atom of In by 3.5 Å. Its bare levels are that slab's, and the work is measured against it.", "The method joins the film to the table's slab again only where under 0.5 J/m² of work is left, so this joined cell is the search's own, and may not be the lowest. A lower one would have a higher work, and could have another line-up and dipole.", "The comparison with measurements had each search's own bare slabs and joined cell, so it doesn't test a work that is found this way."]}, "run_times": ["structure search with the learned potential PET-MAD and D3 (188 atoms): 608 s on 16 vCPUs (AMD EPYC).", "r²SCAN+rVV10 potentials and edges of a bulk crystal in our DFT code, 2 runs (8 to 18 atoms): 8 to 13 s each on 16 vCPUs (AMD EPYC).", "HSE06 band edges of a bulk crystal in our DFT code (18 atoms): 15 s on 60 vCPUs (AMD EPYC).", "HSE06 band edges of a bulk crystal in our DFT code (8 atoms): 18 s on 16 vCPUs (Intel Xeon).", "r²SCAN+rVV10 relaxation of a slab in our DFT code, 3 runs (80 to 188 atoms): 167 to 828 s each on 16 vCPUs (AMD EPYC, Intel Xeon).", "r²SCAN+rVV10 single point of a slab in our DFT code, 3 runs (80 to 188 atoms): 44 to 388 s each on 16 vCPUs (AMD EPYC, Intel Xeon).", "r²SCAN+rVV10 single point of the table's slab in our DFT code (108 atoms): 94 s on 16 vCPUs (AMD EPYC).", "HSE06 band edges of Sr₂In₂O₅, at listed points and over the zone, in our DFT code (18 atoms): 29 s on 16 vCPUs (Intel Xeon).", "HSE06 band edges of ZnSiAs₂, at listed points and over the zone, in our DFT code (8 atoms): 16 s on 16 vCPUs (AMD EPYC)."]}